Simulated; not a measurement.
{"property": "how strain changes a point defect's energies", "host": "germanium", "formula": "Ge", "defect": "an interstitial F paired with an interstitial F", "symbol": "F_i–F_i", "method": "Plane-wave PAW DFT, in a supercell of 256 sites with one k-point away from Γ, Gaussian smearing of 0.01 eV and no symmetry, at 0 K and without vibrations, dispersion or spin–orbit coupling. Each charge starts from its own lowest site, structure and spin, which a search of many sites, rebonded shapes and random moves had found in r²SCAN and HSE06, without strain and with an older build. HSE06 relaxed the atoms to 0.005 eV/Å without strain, and to 0.01 at each strain of the series. DD-r²SCAN and r²SCAN each moved the atoms again, without strain. Each method has its own lattice and elastic constants, and its cutoff's middle is 510 eV in HSE06, 570 eV in DD-r²SCAN and 570 eV in r²SCAN. DD-r²SCAN is a dielectric-dependent global hybrid on r²SCAN, whose 5.8% of exact exchange is the inverse of r²SCAN's optical permittivity. Each relaxed cell was searched for lower electronic states. A strained one starts from the unstrained structure and magnetic order, so another form may come lower under strain. Dipoles come from the stress less the perfect supercell's, averaged over the defect's own symmetry.", "known_error": "Against measurements, and as a share of their mean size, HSE06 missed the volumes of 12 dopants in Si, Ge, GaAs and diamond by 20% on average, the pressure shifts of 16 levels in Si, Ge, GaAs and InP by 19%, and the traceless dipoles of 6 defects in Si and diamond by 26%, with every clear sign right. Most of those levels' shifts are largely the band's own. No other host was checked, and so no oxide or nitride.", "definitions": "Strain and stress are positive in tension. The conventional cell's a lies along x and its b in the plane of x and y, and tensors are listed as xx, yy, zz, yz, xz and xy. The elastic dipole is minus the formation energy's slope in the strain, with the atoms' chemical potentials fixed. The relaxation volume is that energy's slope in the pressure, where 1 Å³ is 6.24 meV/GPa. It's the crystal's change of volume at a fixed number of sites. An atom's listed neighbours are only its nearest, and may leave out bonds that are over about a tenth longer. Germanium's gap and conduction edge are taken at L, as in the real crystal, though a method can put Γ lower. Under biaxial strain the crystal is a film on the named plane with a free face, and under uniaxial stress a bar along the named direction with free sides, both by linear elasticity. Slopes are for the printed orientation under each equivalent plane or direction. The series takes at each sign the one that lowers the energy most, as if the defect could turn.", "notes": ["In this host relaxation volumes, and the slopes that follow from them, depend on the supercell's size. In r²SCAN a larger supercell changed 9 of 13 tested states' relaxation volumes in this host by 12 to 36%.", "By the search it can also take the charge -2, at which it wasn't strained."], "host_crystal": {"space_group": "Fd-3m", "a_b_c_Å": {"HSE06": [5.686, 5.686, 5.686], "DD-r²SCAN": [5.667, 5.667, 5.667], "r²SCAN": [5.676, 5.676, 5.676]}, "volume_per_atom_Å3": {"HSE06": 22.98, "DD-r²SCAN": 22.75, "r²SCAN": 22.86}, "bulk_modulus_GPa": {"HSE06": 72, "DD-r²SCAN": 74, "r²SCAN": 72}, "elastic_constants_in_HSE06_GPa": {"C11": 128, "C12": 44, "C44": 68}, "band_gap_eV": {"HSE06": 0.74, "DD-r²SCAN": 0.67, "r²SCAN": 0.43}, "gap_under_pressure_meV_per_GPa": {"HSE06": 51.2, "DD-r²SCAN": 48.4, "r²SCAN": 46.5}}, "states": [{"charge": 0, "net_spin_μB": 0, "structure_in_HSE06": {"point_group_within_0.04_Å": "2/m", "in_words": "One F lies between the sites, with 1 Ge at 1.92 Å and 1 Ge at 2.18 Å. A second has the same distances. The host's other largest moves are Ge by 0.49 Å, Ge by 0.49 Å, Ge by 0.33 Å and Ge by 0.33 Å.", "nearest_atoms_Å": ["F 0.50 0.50 -0.91", "F -0.50 -0.50 0.91", "Ge 1.04 1.04 0.84", "Ge -1.04 -1.04 -0.84", "Ge -2.37 -2.37 0.70", "Ge 2.37 2.37 -0.70"]}, "Bader_charges_and_volumes_in_HSE06": "F -0.81 e and 12.6 Å³; F -0.81 e and 12.6 Å³", "elastic_dipole_eV": {"HSE06": [10.5, 10.5, 2.7, 2.0, 2.0, 8.0], "DD-r²SCAN": [10.7, 10.7, 2.7, 2.1, 2.1, 8.2], "r²SCAN": [10.5, 10.5, 2.8, 2.1, 2.1, 7.9]}, "relaxation_volume_Å3": {"HSE06": 17.5, "DD-r²SCAN": 17.4, "r²SCAN": 17.7}, "slopes_of_the_formation_energy": {"meV_per_%_of_biaxial_strain": {"(0 0 1)": {"HSE06": -192, "DD-r²SCAN": -194, "r²SCAN": -190}, "(0 1 0), (1 0 0)": {"HSE06": -59, "DD-r²SCAN": -60, "r²SCAN": -59}}, "meV_per_%_of_strain_under_uniaxial_stress": {"[1 1 0]": {"HSE06": -176, "DD-r²SCAN": -179, "r²SCAN": -174}, "[1 -1 0]": {"HSE06": -12, "DD-r²SCAN": -12, "r²SCAN": -13}, "[1 0 -1], [0 1 -1]": {"HSE06": -8, "DD-r²SCAN": -7, "r²SCAN": -8}, "[0 1 1], [1 0 1]": {"HSE06": -50, "DD-r²SCAN": -51, "r²SCAN": -50}}}}], "agreement_of_the_methods": "Each of the defect's volumes and slopes has 3 methods. Of the 6 that aren't close to zero, they agree on every sign, and their range is a median 2% of the largest size.", "series_in_HSE06": {"hydrostatic_pressure": {"volume_change_%": [-1.5, 0.0, 1.5], "pressure_GPa": [1.12, 0.0, -1.04], "band_gap_eV": [0.796, 0.74, 0.686], "charge_0": {"change_in_formation_energy_meV": [121, 0, -116], "mean_distance_from_F_to_its_1_nearest_Ge_Å": [1.914, 1.916, 1.917]}}, "biaxial_strain_on_(0 0 1)_unless_another_is_named": {"strain_%": [-2.0, -1.0, 0.0, 1.0, 2.0], "stress_GPa": [-3.05, -1.47, 0.0, 1.36, 2.62], "volume_change_per_unit_strain": 1.3, "band_gap_eV": [0.714, 0.735, 0.74, 0.598, 0.45], "charge_0": {"plane": ["(0 1 0)", "(0 1 0)", null, "(0 0 1)", "(0 0 1)"], "change_in_formation_energy_meV": [113, 58, 0, -192, -384], "mean_distance_from_F_to_its_1_nearest_Ge_Å": [1.894, 1.904, 1.916, 1.896, 1.883]}}, "uniaxial_stress_along_[1 1 0]_unless_another_is_named": {"strain_%": [-1.0, 0.0, 1.0], "stress_GPa": [-1.42, 0.0, 1.35], "volume_change_per_unit_strain": 0.64, "band_gap_eV": [0.639, 0.74, 0.615], "charge_0": {"direction": ["[1 0 -1]", null, "[1 1 0]"], "change_in_formation_energy_meV": [8, 0, -178], "mean_distance_from_F_to_its_1_nearest_Ge_Å": [1.916, 1.916, 1.894]}}}, "run_times": ["HSE06 relaxation and search for lower states of the perfect supercell, in the DFT code (256 atoms): 115 s on one H200.", "HSE06 relaxation and search for lower states, in the DFT code (258 atoms): 127 s on one H200.", "HSE06 relaxations and searches for lower states under strain of the perfect supercell, in the DFT code, 2 runs (256 atoms): 223 to 445 s each on one H100.", "HSE06 relaxations and searches for lower states under strain of the perfect supercell, in the DFT code, 3 runs (256 atoms): 219 to 415 s each on one H200.", "HSE06 relaxations and searches for lower states under strain, in the DFT code (258 atoms): 979 s on one H200.", "DD-r²SCAN relaxation and search for lower states of the perfect supercell, in the DFT code (256 atoms): 132 s on one H200.", "DD-r²SCAN relaxation and search for lower states, in the DFT code (258 atoms): 142 s on one H200.", "r²SCAN relaxation and search for lower states of the perfect supercell, in the DFT code (256 atoms): 295 s on 32 vCPUs (AMD EPYC).", "r²SCAN relaxation and search for lower states, in the DFT code (258 atoms): 617 s on 32 vCPUs (AMD EPYC)."]}